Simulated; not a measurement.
{"material": "P-4m2 Ga₂AsP(001) [zincblende (100)] on Fm-3m HoN(100)", "family": "junctions of semiconductors and insulators", "design": {"substrate": "HoN", "film": "Ga2AsP", "fit": 1}, "method": "One abrupt interface between two stoichiometric slabs in vacuum, at 0 K, with the film strained to the substrate. Indices are on the axes of each space group's standard setting. Each crystal was relaxed beforehand in r²SCAN+rVV10 in VASP. The learned potential PET-MAD ranked its faces and endings, and with D3 chose the arrangement, and but for magnetic metals and some other magnets set the film's thinning and inner displacements and each slab's far face, which DFT holds as they are. r²SCAN+rVV10 in our DFT code (PAW, 480 eV, dipole correction) relaxed up to 6 Å on each side of the interface, and the same atoms of each slab alone, for up to three pairs of endings. The values are those of the pair with the highest work of separation less the cost of its two cuts, which is the potential's less what the bare slabs gain in DFT. Band edges are those of the unstrained bulk crystals in HSE06, plus any spin–orbit shift from r²SCAN in VASP, lined up by the atoms' potentials in each slab's middle, and followed to the interface along any field there.", "check_against_measurements": {"summary": "The valence offsets were compared with published measurements on 103 pairs, whatever face was measured, and the conduction offsets on 40, many of them derived from measured gaps. They were 0.91 and 0.93 eV off (root mean square). Half of the valence offsets were within 0.38 eV, but 19 missed by over 1 eV, and the worst by 3.9 eV. Sorted afterwards, those with a face that is said to be made neutral by a partly filled plane, or with a warning of a field, did no better than predicting no change, and those with a gap of over 6 eV were about 1.2 eV off. The work and the dipole are unchecked. About a fifth of the library was added after this comparison: most of its magnets, ordered alloys and semimetals, every crystal of over 24 atoms, and those with Pr, Nd or a noble gas.", "properties": {"valence offset": {"bar": "missed, with a mean error in a change of 0.92 eV, against a bar of 0.35 and 1.76 for predicting no change", "least_change_taken_as_resolved": "0.95 eV"}, "conduction offset": {"bar": "missed, with a mean error in a change of 0.70 eV, against a bar of 0.35 and 1.42 for predicting no change", "least_change_taken_as_resolved": "0.95 eV"}}}, "warnings": ["Under this face, Ga₂AsP's ordered cell has planes with unlike shares of As and P, where a random alloy's are alike. So its bare levels and the values belong to this ordering and ending, and needn't be the alloy's.", "The 4f electrons of Ho are held in the core, as for a trivalent atom, by pslibrary's PAW files with an added f projector that was set by agreement with VASP.", "Ga₂AsP is a small ordered cell, which stands for a crystal whose mixed atoms are usually disordered. Its gap and band edges may differ from a random one's by a few tenths of an eV.", "Nothing tests how far the two crystals would react in time, or whether this interface could be grown. Other faces, endings or oxygen contents can give very different values."], "caution": "Some of these results are doubtful; see the notes after them.", "substrate": {"formula": "HoN", "space_group": "Fm-3m", "lattice_lengths_A": [4.844, 4.844, 4.844], "face": "(100)", "cells_in_the_ending": 1, "outer_planes_before_relaxing": "HoN, HoN at 2.4 Å", "on_the_relaxed_bare_face": "each element's outermost atom lies at a depth of 0.0 Å for Ho and 0.0 Å for N", "hse06_gap_eV": 0.83, "r2scan_rvv10_gap_without_spin_orbit_coupling_eV": 0.37, "spin_orbit_coupling_included": true, "bare_ionisation_energy_eV": 3.91, "bare_electron_affinity_eV": 3.08}, "film": {"formula": "Ga2AsP", "space_group": "P-4m2", "lattice_lengths_A": [3.912, 3.912, 5.561], "face": "(001)", "cells_in_the_ending": 2, "outer_planes_before_relaxing": "Ga, P₂ at 1.3 Å, Ga₂ at 2.7 Å", "on_the_relaxed_bare_face": "each element's outermost atom lies at a depth of 0.0 Å for Ga, 0.2 Å for P and 3.1 Å for As", "note": "The lattice lengths are the unstrained crystal's, and the bare levels the strained film's.", "hse06_gap_eV": 1.76, "r2scan_rvv10_gap_without_spin_orbit_coupling_eV": 1.45, "spin_orbit_coupling_included": true, "bare_ionisation_energy_eV": 4.97, "bare_electron_affinity_eV": 3.21}, "fit": "4 cells of Ga₂AsP(001) on 5 of HoN(100), with [010] along [01-3], in 58.7 Å² and 164 atoms; the film is strained by −2.1% and −2.1% in the plane and +2.0% along its normal", "values": {"valence_offset_eV": 0.73, "conduction_offset_eV": 1.66, "work_of_separation_J_per_m2": 1.24, "shortest_distance_across_A": 1.97, "interface_dipole_eV": 1.79, "alignment": "staggered (type II), with the lower conduction edge in HoN and the higher valence edge in Ga₂AsP"}, "standard_errors": {"work_of_separation_J_per_m2": 0.02, "valence_offset_eV": 0.2, "conduction_offset_eV": 0.2, "interface_dipole_eV": 0.21, "shortest_distance_across_A": 0.01}, "definitions": {"valence_offset_eV": "The film's valence edge less the substrate's.", "conduction_offset_eV": "The film's conduction edge less the substrate's.", "work_of_separation_J_per_m2": "The energy to part the interface into two relaxed slabs, with the film still strained.", "shortest_distance_across_A": "The shortest distance between an atom of the substrate and one of the film.", "interface_dipole_eV": "How far joining raises the film's levels against the substrate's, from where a common vacuum level puts them.", "standard_errors": "Rough allowances for tied endings, a field in a slab, charge in r²SCAN's bands or a semimetal's gap on the k-mesh. They aren't statistical, and leave out the method's own error."}, "search": ["the learned potential PET-MAD, with D3's dispersion, relaxed 32 placings of 2 pairs of endings, and has a work of separation of 1.29 J/m² for this one", "HoN ends, before relaxing and in one cell of its face, in HoN, HoN at 2.4 Å", "Ga₂AsP(001) is made neutral by a partly filled outer plane, and ends, before relaxing and in 2 cells of its face, in Ga, P₂ at 1.3 Å, Ga₂ at 2.7 Å", "Ga₂AsP's indices are on its ordered cell's axes, and its (001) is the (100) face of its parent zincblende", "the potential has no spin, and was given Y in place of Ho"], "other_endings": ["in the same DFT with Ga₂AsP ending in Ga, As₂ at 1.4 Å, Ga₂ at 2.9 Å, which ranks 0.03 J/m² behind: valence offset +0.72 eV, conduction offset +1.65 eV, dipole +1.65 eV and work of separation 1.20 J/m², with a bare ionisation energy of 4.84 eV for Ga₂AsP and Ga–N nearest across (its joined cell's furthest atom, of Ga, moved 1.08 Å; less sure, for charge in r²SCAN's own bands)", "another pair of endings ties with the first, in this ranking or in the potential's alone, so its values could have come first"], "bonding": "shortest distance across 1.97 Å (Ga–N, the film's atom first); contacts within 1.17 times their covalent radii and 0.7 Å of both atoms' shortest: Ga–N 3.4 per nm² at 1.97 Å, P–Ho 10.2 per nm² at 2.90–3.48 Å", "structure": {"cell_A": [[3.425, 6.851, 0.0], [-6.851, 3.425, 0.0], [0.0, 0.0, 60.48]], "symbols": "Ho N Ho N Ho N Ho N Ho N Ho N Ho N Ho N Ho N Ho N Ho N Ho N Ho N Ho N Ho N Ho N Ho N Ho N Ho N Ho N Ho N Ho N Ho N Ho N Ho N Ho N Ho N Ho N Ho N Ho N Ho N Ho N Ho N Ho N Ho N Ho N Ho N Ho N Ho N Ho N Ho N Ho N Ho N Ho N Ho N Ho N Ho N Ho N Ho N Ho N Ga As As Ga Ga P P Ga Ga As As Ga Ga P P Ga Ga As As Ga Ga P P Ga Ga As As Ga Ga P P Ga Ga As As Ga Ga P P Ga Ga As As Ga Ga P P Ga Ga As As Ga Ga P P Ga Ga As As Ga Ga P P Ga", "substrate_atoms": 100, "positions_from_the_learned_potential_A": [[-1.71, 5.14, 7.81], [-3.43, 6.85, 7.86], [-3.42, 3.43, 10.21], [-1.72, 5.14, 10.19], [-1.71, 5.14, 12.68], [-3.43, 3.43, 12.68], [-3.43, 3.43, 15.1], [-1.71, 5.14, 15.1], [-1.71, 5.14, 17.52], [-3.43, 6.85, 17.52], [-3.43, 3.43, 19.95], [-1.71, 5.14, 19.95], [-1.71, 5.14, 22.37], [-3.43, 3.43, 22.37], [-3.43, 3.43, 24.79], [-1.71, 5.14, 24.79], [-1.69, 5.14, 27.27], [-3.41, 3.45, 27.27], [-3.51, 3.38, 29.6], [-1.74, 5.14, 29.87], [-1.71, 8.56, 7.81], [3.42, 6.85, 7.86], [-3.42, 6.85, 10.21], [-1.72, 8.56, 10.19], [-1.71, 8.56, 12.68], [-3.43, 6.85, 12.68], [-3.43, 6.85, 15.1], [-1.71, 8.56, 15.1], [-1.71, 8.56, 17.52], [-3.43, 10.28, 17.52], [-3.43, 6.85, 19.95], [-1.71, 8.56, 19.95], [-1.71, 8.56, 22.37], [-3.43, 6.85, 22.37], [-3.43, 6.85, 24.79], [-1.71, 8.56, 24.79], [-1.73, 8.53, 27.22], [-3.43, 6.85, 27.32], [-3.42, 6.85, 29.79], [-1.66, 8.58, 29.48], [-5.14, 5.14, 7.81], [-0.0, 3.42, 7.86], [-6.85, 3.43, 10.21], [-5.14, 5.14, 10.19], [-5.14, 5.14, 12.68], [0.0, 0.0, 12.68], [0.0, 0.0, 15.1], [-5.14, 5.14, 15.1], [-5.14, 5.14, 17.52], [-0.0, 3.43, 17.52], [0.0, 0.0, 19.95], [-5.14, 5.14, 19.95], [-5.14, 5.14, 22.37], [0.0, 0.0, 22.37], [0.0, 0.0, 24.79], [-5.14, 5.14, 24.79], [-5.12, 5.17, 27.22], [3.4, 6.83, 27.27], [-6.77, 3.48, 29.6], [-5.19, 5.13, 29.48], [1.71, 5.14, 7.81], [-0.0, 6.85, 7.86], [0.0, 3.43, 10.21], [1.71, 5.14, 10.19], [1.71, 5.14, 12.68], [-0.0, 3.43, 12.68], [-0.0, 3.43, 15.1], [1.71, 5.14, 15.1], [1.71, 5.14, 17.52], [-0.0, 6.85, 17.52], [-0.0, 3.43, 19.95], [1.71, 5.14, 19.95], [1.71, 5.14, 22.37], [-0.0, 3.43, 22.37], [-0.0, 3.43, 24.79], [1.71, 5.14, 24.79], [1.7, 5.14, 27.28], [-0.01, 3.47, 27.3], [0.0, 3.32, 29.77], [1.74, 5.13, 29.86], [-1.71, 1.71, 7.81], [-3.43, 3.42, 7.86], [0.0, 6.85, 10.21], [-1.72, 1.71, 10.19], [-1.71, 1.71, 12.68], [-0.0, 6.85, 12.68], [-0.0, 6.85, 15.1], [-1.71, 1.71, 15.1], [-1.71, 1.71, 17.52], [-3.43, 3.43, 17.52], [-0.0, 6.85, 19.95], [-1.71, 1.71, 19.95], [-1.71, 1.71, 22.37], [-0.0, 6.85, 22.37], [-0.0, 6.85, 24.79], [-1.71, 1.71, 24.79], [-1.71, 1.71, 27.25], [0.0, 6.81, 27.3], [0.0, 6.96, 29.79], [-1.72, 1.71, 29.55], [0.87, 2.55, 52.67], [-3.25, 2.87, 52.54], [-0.15, 0.52, 52.54], [-5.13, 3.41, 50.99], [-1.7, 1.7, 50.99], [0.86, 6.84, 49.59], [-2.55, 8.54, 49.59], [2.58, 5.97, 48.23], [0.87, 2.55, 48.23], [-3.41, 2.55, 46.76], [0.01, 0.83, 46.76], [-5.13, 3.4, 45.3], [-1.7, 1.69, 45.3], [0.87, 6.83, 43.93], [-2.56, 8.54, 43.93], [2.58, 5.97, 42.56], [0.87, 2.55, 42.56], [-3.41, 2.55, 41.09], [0.01, 0.83, 41.09], [-5.13, 3.4, 39.62], [-1.7, 1.69, 39.62], [0.87, 6.83, 38.26], [-2.56, 8.54, 38.26], [2.61, 6.0, 36.89], [0.86, 2.52, 36.88], [-3.45, 2.57, 35.34], [0.05, 0.81, 35.35], [-5.13, 3.4, 33.75], [-1.69, 1.7, 33.92], [0.52, 6.93, 32.67], [-2.67, 8.42, 32.45], [2.01, 5.46, 31.77], [-0.84, 7.69, 52.67], [1.88, 4.58, 52.54], [-1.86, 5.66, 52.54], [0.01, 5.12, 50.99], [-3.41, 6.83, 50.99], [-4.28, 5.12, 49.59], [-0.83, 3.4, 49.59], [-2.56, 4.26, 48.23], [-0.84, 7.68, 48.23], [1.73, 4.26, 46.76], [-1.7, 5.97, 46.76], [0.01, 5.12, 45.3], [-3.41, 6.83, 45.3], [-4.27, 5.12, 43.93], [-0.84, 3.4, 43.93], [-2.56, 4.26, 42.56], [-0.84, 7.68, 42.56], [1.73, 4.26, 41.09], [-1.7, 5.97, 41.09], [0.01, 5.12, 39.62], [-3.41, 6.83, 39.62], [-4.27, 5.12, 38.26], [-0.84, 3.4, 38.26], [-2.58, 4.23, 36.89], [-0.82, 7.72, 36.88], [1.75, 4.26, 35.52], [-1.73, 5.98, 35.52], [0.02, 5.13, 34.14], [-3.42, 6.83, 34.03], [-4.18, 5.24, 32.45], [-0.49, 3.34, 32.66], [-2.01, 4.79, 31.78]], "relaxed_positions_A": [[-1.71, 5.14, 7.81], [-3.43, 6.85, 7.86], [-3.42, 3.43, 10.21], [-1.72, 5.14, 10.19], [-1.71, 5.14, 12.68], [-3.43, 3.43, 12.68], [-3.43, 3.43, 15.1], [-1.71, 5.14, 15.1], [-1.71, 5.14, 17.52], [-3.43, 6.85, 17.52], [-3.43, 3.43, 19.95], [-1.71, 5.14, 19.95], [-1.71, 5.14, 22.37], [-3.43, 3.43, 22.37], [-3.43, 3.43, 24.79], [-1.71, 5.14, 24.79], [-1.69, 5.14, 27.24], [-3.4, 3.45, 27.22], [-3.51, 3.38, 29.54], [-1.72, 5.17, 29.73], [-1.71, 8.56, 7.81], [3.42, 6.85, 7.86], [-3.42, 6.85, 10.21], [-1.72, 8.56, 10.19], [-1.71, 8.56, 12.68], [-3.43, 6.85, 12.68], [-3.43, 6.85, 15.1], [-1.71, 8.56, 15.1], [-1.71, 8.56, 17.52], [-3.43, 10.28, 17.52], [-3.43, 6.85, 19.95], [-1.71, 8.56, 19.95], [-1.71, 8.56, 22.37], [-3.43, 6.85, 22.37], [-3.43, 6.85, 24.79], [-1.71, 8.56, 24.79], [-1.74, 8.53, 27.18], [-3.42, 6.85, 27.25], [-3.42, 6.85, 29.71], [-1.65, 8.6, 29.41], [-5.14, 5.14, 7.81], [-0.0, 3.42, 7.86], [-6.85, 3.43, 10.21], [-5.14, 5.14, 10.19], [-5.14, 5.14, 12.68], [0.0, 0.0, 12.68], [0.0, 0.0, 15.1], [-5.14, 5.14, 15.1], [-5.14, 5.14, 17.52], [0.0, 3.43, 17.52], [0.0, 0.0, 19.95], [-5.14, 5.14, 19.95], [-5.14, 5.14, 22.37], [0.0, 0.0, 22.37], [0.0, 0.0, 24.79], [-5.14, 5.14, 24.79], [-5.11, 5.17, 27.18], [3.4, 6.82, 27.22], [-6.77, 3.47, 29.54], [-5.2, 5.1, 29.41], [1.71, 5.14, 7.81], [-0.0, 6.85, 7.86], [0.0, 3.43, 10.21], [1.71, 5.14, 10.19], [1.71, 5.14, 12.68], [0.0, 3.43, 12.68], [0.0, 3.43, 15.1], [1.71, 5.14, 15.1], [1.71, 5.14, 17.52], [0.0, 6.85, 17.52], [0.0, 3.43, 19.95], [1.71, 5.14, 19.95], [1.71, 5.14, 22.37], [0.0, 3.43, 22.37], [0.0, 3.43, 24.79], [1.71, 5.14, 24.79], [1.69, 5.14, 27.24], [-0.0, 3.46, 27.23], [-0.01, 3.31, 29.69], [1.73, 5.11, 29.73], [-1.71, 1.71, 7.81], [-3.43, 3.42, 7.86], [0.0, 6.85, 10.21], [-1.72, 1.71, 10.19], [-1.71, 1.71, 12.68], [0.0, 6.85, 12.68], [0.0, 6.85, 15.1], [-1.71, 1.71, 15.1], [-1.71, 1.71, 17.52], [-3.43, 3.43, 17.52], [0.0, 6.85, 19.95], [-1.71, 1.71, 19.95], [-1.71, 1.71, 22.37], [0.0, 6.85, 22.37], [0.0, 6.85, 24.79], [-1.71, 1.71, 24.79], [-1.71, 1.71, 27.2], [0.0, 6.81, 27.23], [0.01, 6.97, 29.69], [-1.71, 1.71, 29.47], [0.87, 2.56, 52.59], [-3.26, 2.88, 52.46], [-0.15, 0.53, 52.46], [-5.13, 3.42, 50.91], [-1.71, 1.71, 50.91], [0.86, 6.85, 49.52], [-2.55, 8.55, 49.51], [2.58, 5.98, 48.16], [0.86, 2.56, 48.16], [-3.42, 2.56, 46.69], [0.01, 0.84, 46.69], [-5.13, 3.41, 45.22], [-1.7, 1.7, 45.22], [0.86, 6.84, 43.85], [-2.56, 8.55, 43.85], [2.58, 5.98, 42.48], [0.86, 2.56, 42.48], [-3.42, 2.56, 41.02], [0.01, 0.84, 41.02], [-5.13, 3.41, 39.55], [-1.7, 1.7, 39.55], [0.86, 6.84, 38.18], [-2.56, 8.55, 38.18], [2.61, 6.01, 36.81], [0.84, 2.51, 36.81], [-3.45, 2.58, 35.25], [0.04, 0.82, 35.25], [-5.13, 3.41, 33.64], [-1.7, 1.71, 33.82], [0.52, 6.91, 32.55], [-2.67, 8.39, 32.35], [1.98, 5.39, 31.67], [-0.84, 7.7, 52.59], [1.88, 4.59, 52.46], [-1.86, 5.67, 52.46], [0.01, 5.13, 50.91], [-3.42, 6.84, 50.91], [-4.28, 5.13, 49.52], [-0.84, 3.41, 49.51], [-2.56, 4.27, 48.16], [-0.85, 7.7, 48.16], [1.72, 4.27, 46.69], [-1.7, 5.98, 46.69], [0.01, 5.13, 45.22], [-3.42, 6.84, 45.22], [-4.27, 5.13, 43.85], [-0.85, 3.41, 43.85], [-2.56, 4.27, 42.48], [-0.85, 7.7, 42.48], [1.72, 4.27, 41.02], [-1.7, 5.98, 41.02], [0.01, 5.13, 39.55], [-3.42, 6.84, 39.55], [-4.27, 5.13, 38.18], [-0.85, 3.41, 38.18], [-2.59, 4.24, 36.81], [-0.83, 7.74, 36.81], [1.74, 4.26, 35.44], [-1.73, 5.99, 35.44], [0.01, 5.13, 34.05], [-3.42, 6.84, 33.97], [-4.17, 5.28, 32.36], [-0.5, 3.36, 32.55], [-1.98, 4.87, 31.67]], "largest_force_eV_per_A": 0.045}, "notes_on_the_results": {"known_limit": "Where our DFT code holds a lanthanide's 4f shell in the core, it uses pslibrary's PAW files with an added f projector. That projector was set by agreement with VASP, so a repeat in VASP isn't wholly independent. ", "warnings": ["Ga₂AsP's bare levels, and so the dipole, are those of its partly filled plane, and may be far from a real surface's. So may the line-up, where the crystals hardly bond.", "In r²SCAN's narrower gaps the two crystals' bands overlap, so charge that passes between them may make the offsets too small."]}, "run_times": ["structure search with the learned potential PET-MAD and D3 (164 atoms): 284 s on 16 vCPUs (AMD EPYC).", "r²SCAN+rVV10 potentials and edges of a bulk crystal in our DFT code, 2 runs (2 to 4 atoms): 5 to 7 s each on 16 vCPUs (AMD EPYC, Intel Xeon).", "HSE06 band edges of a bulk crystal in our DFT code (2 atoms): 7 s on 16 vCPUs (AMD EPYC).", "HSE06 band edges of a bulk crystal in our DFT code (4 atoms): 6 s on 16 vCPUs (AMD EPYC).", "r²SCAN+rVV10 relaxation of a slab in our DFT code, 5 runs (64 to 164 atoms): 51 to 1,913 s each on 16 vCPUs (Intel Xeon).", "r²SCAN+rVV10 single point of a slab in our DFT code, 5 runs (64 to 164 atoms): 106 to 667 s each on 16 vCPUs (AMD EPYC, Intel Xeon)."]}